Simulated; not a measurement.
{"property": "nucleation of a metal on a surface: a small cluster", "metal": "Rh", "atoms": 2, "substrate": "Ge(100)-(2×1), with one H on each dimer atom", "series": ["Rh clusters on Ge(100)-(2×1), with one H on each dimer atom, by the number of atoms", "Clusters of 2 atoms on Ge(100)-(2×1), with one H on each dimer atom, by the metal", "Clusters of 2 Rh atoms, by the substrate"], "slab": "The slab was cut from the bulk crystal, with 7 atomic layers and an H-capped back. The lowest 2 layers and their H are held. Its cell has 80 atoms.", "method": "Plane-wave PAW DFT, with a dipole correction, a 2×2 k-mesh shifted off Γ and 0.03 eV of Gaussian smearing, from which the energies are extrapolated to none. r²SCAN+rVV10 (cutoff 510 eV) chose the structures. PBEsol (510 eV) and rev-vdW-DF2 (510 eV) relaxed those again wherever they give a value, with no wider search. All are on r²SCAN+rVV10's lattice. HSE06+D3(BJ) (510 eV) gives single points on r²SCAN+rVV10's structures. In the DFT code each final energy had a search for lower electronic states with collinear spins, which doesn't try every magnetic order. There is no spin–orbit, zero-point or thermal term, and no vibrations were calculated. The free atom is in each method's lowest state, which needn't be the real atom's.", "search": "The learned potentials PET-MAD-S v1.6.0 and PET-OMat-S v1.0.0 (with D3) and a third one relaxed 486 random, grown and altered starts, some of them as deep as the lone adatom, and any that split or came within 4.3 Å of its periodic image was dropped. r²SCAN+rVV10 at 450 eV on a 1×1 k-mesh shifted off Γ began to relax 12 of their low structures, and went on with 1, of which 1 had the full settings. A potential also chose some of the relaxations' steps, but every structure here ends on DFT's own forces (at most 0.06 eV/Å, or 0.08 in the other relaxed methods). rev-vdW-DF2's values for the lone adatom are from another structure, which another search had chosen, and which is 0.08 eV lower in that method. The lone adatom was relaxed from a structure that another search had found. The lowest cluster was relaxed from a structure that another search had found.", "definitions": "On the learned potentials most of this metal's clusters break bonds of this surface, so flat and heaped ones aren't compared. The energies are of the lowest structure that was met by relaxing clusters onto the surface, and include any reaction, so the binding against free atoms is only a lower bound. A positive binding is a gain.", "known_errors": "This method missed our own marks against measurements. In r²SCAN+rVV10, dimers' binding on metals had a median error of 47% (0.09 eV; always guessing the measured median gives 34%), too strong in 6 of 14, with the right sign in 10 of 11 changes over 0.1 eV. Lone atoms' binding, nearly all on metals, had a median error of 26% (0.53 eV; always guessing the measured median gives 15%), too strong in 21 of 26, with the right sign in 48 of 62 changes over 0.1 eV. Whether the flat cluster of six is the lower gave the observed wetting in 50 of 59 pairs, and wrongly said 'wets' in 9 and 'does not wet' in 0, while guessing that metals alone are wetted gets 50. No nitride, silica or passivated face was among these. A search of twice the effort from another seed, on 5 random pairs of this sort, ended over 0.1 eV lower for 3 of 10 structures and as much higher for 1 (by at most 0.6 eV, or 4% of that one's binding against free atoms).", "doubts": ["Some of these results are doubtful; see the notes after them."], "energies_eV": {"binding per atom, against lone adatoms": {"r²SCAN+rVV10": 0.85, "PBEsol": 0.77, "rev-vdW-DF2": 0.88, "HSE06+D3(BJ)": 0.78}, "energy per atom over the bulk metal": {"r²SCAN+rVV10": 0.84, "PBEsol": 0.67, "rev-vdW-DF2": 0.63}, "binding per atom, against free atoms": {"r²SCAN+rVV10": 4.95, "PBEsol": 6.01, "rev-vdW-DF2": 5.48, "HSE06+D3(BJ)": 4.44}}, "agreement_on_the_sign": {"binding per atom, against lone adatoms": "all 4 methods agree"}, "structures_in_r²SCAN+rVV10": {"surface_cell_ang": [[11.31, 0.0], [0.0, 11.31]], "lowest": {"shape": "a line", "distances_between_neighbours_ang": [2.88], "each_atom's_nearest_in_the_slab_ang": ["Ge 2.40, Ge 2.45, Ge 2.45, Ge 2.57, Ge 2.62", "Ge 2.40, Ge 2.45, Ge 2.45, Ge 2.57, Ge 2.62"], "heights_over_the_clean_slab's_highest_atom_but_H_ang": [-1.45, -1.45], "slab_bonds_parted": {"Ge–Ge": 3}, "largest_move_of_a_slab_atom_but_H_ang": 1.87, "bader_charge_e": -0.9, "atoms'_Hirshfeld_moments_muB": [0.0, 0.0], "moment_of_the_cell_muB": 0.0, "highest_filled_and_lowest_empty_level_on_the_mesh_from_the_vacuum_eV": [-4.93, -4.37], "binding_within_the_cluster_lifted_off_and_frozen_eV": 1.6, "binding_of_that_frozen_cluster_to_the_slab_eV": 8.3, "distance_to_its_periodic_image_ang": 9.5, "atoms_from_its_middle_ang": ["Rh -1.02 -1.02 0.00", "Rh 1.02 1.02 0.00"], "nearest_slab_atoms_ang": ["Ge 0.82 -0.82 1.53", "Ge -1.86 0.03 2.05", "Ge -0.03 1.86 2.05", "Ge -2.83 -2.65 0.22", "Ge 2.65 2.84 0.22", "Ge -1.29 1.29 -1.10", "Ge 1.32 -1.32 -1.13", "Ge 2.81 0.05 -2.57", "Ge -0.05 -2.81 -2.57", "Ge -2.77 0.04 -2.65", "Ge -0.04 2.77 -2.65"]}}, "states_in_HSE06+D3(BJ)": {"lowest": {"moment_of_the_cell_muB": 0.0, "highest_filled_and_lowest_empty_level_on_the_mesh_from_the_vacuum_eV": [-5.1, -4.24]}, "clean slab": {"band_edges_from_the_vacuum_on_a_2x2_mesh_through_Gamma_eV": [-5.07, -3.34]}}, "lone_adatom": {"binding_against_the_free_atom_eV": {"r²SCAN+rVV10": 4.1, "PBEsol": 5.24, "rev-vdW-DF2": 4.6, "HSE06+D3(BJ)": 3.66}, "in_r²SCAN+rVV10": {"each_atom's_nearest_in_the_slab_ang": ["Ge 2.37, Ge 2.39, Ge 2.40, Ge 2.58, Ge 2.58"], "heights_over_the_clean_slab's_highest_atom_but_H_ang": [-1.43], "largest_move_of_a_slab_atom_but_H_ang": 0.2, "bader_charge_e": -0.46, "atoms'_Hirshfeld_moments_muB": [0.0], "moment_of_the_cell_muB": 0.0, "work_function_eV": 4.47}}, "free_atom's_unpaired_electrons": {"r²SCAN+rVV10": 3.0, "PBEsol": 3.0, "rev-vdW-DF2": 3.0, "HSE06+D3(BJ)": 3.0}, "bulk_metal_cohesive_energy_eV": {"r²SCAN+rVV10": 5.79, "PBEsol": 6.67, "rev-vdW-DF2": 6.11}, "clean_slab_in_r²SCAN+rVV10": {"band_edges_from_the_vacuum_on_a_2x2_mesh_through_Gamma_eV": [-4.9, -3.54]}, "notes_on_the_results": {"doubts": ["The lone adatom lies 1.4 Å below the slab's highest atom but H, and so in the surface or a hollow of it.", "An atom of the lowest cluster lies 1.4 Å below the slab's highest atom but H, and so in the surface or a hollow of it.", "The cluster that the energies use lies wholly beneath the slab's top layer, so they say nothing of how the metal binds to this surface or wets it.", "On the learned potentials, bonds of the slab parted under 100% of the clusters of four that were let down on it. Such structures are many, so a lower one may well have been missed, for the lone adatom too."]}, "run_times": ["relaxations with a learned potential, and not DFT, 3 runs (81 to 82 atoms): 7 to 13 s each on one shared H100.", "search for a cluster's structures on the learned potential PET-MAD-S v1.6.0, 2 runs (81 to 82 atoms): 365 to 1,001 s each on 8 vCPUs (AMD EPYC).", "search for a cluster's structures on the learned potential PET-OMat-S v1.0.0, 2 runs (81 to 82 atoms): 192 to 676 s each on 8 vCPUs (AMD EPYC, Intel Xeon).", "r²SCAN+rVV10 points of a first look at a cluster, in the DFT code, 12 runs (81 to 82 atoms): 229 to 431 s each on 8 vCPUs (AMD EPYC 9755, Intel Xeon).", "r²SCAN+rVV10 points of a first look at a cluster (first steps chosen on PET-MAD-S v1.6.0, corrected to them), in the DFT code, 2 runs (81 to 82 atoms): 263 to 419 s each on 8 vCPUs (AMD EPYC 9755, Intel Xeon).", "r²SCAN+rVV10 points of a first look at a cluster (first steps chosen on PET-OMat-S v1.0.0, corrected to them), in the DFT code, 2 runs (81 to 82 atoms): 317 to 422 s each on 8 vCPUs (AMD EPYC 9755).", "r²SCAN+rVV10 points that relax a cluster, with the search for lower states, in the DFT code, 2 runs (81 to 82 atoms): 354 to 842 s each on 16 vCPUs (AMD EPYC, Intel Xeon).", "search for a cluster's structures at the lone adatom's depth, on the learned potential PET-MAD-S v1.6.0 (82 atoms): 95 s on 16 vCPUs (AMD EPYC).", "search for a cluster's structures at the lone adatom's depth, on the learned potential PET-OMat-S v1.0.0 (82 atoms): 57 s on 16 vCPUs (Intel Xeon).", "r²SCAN+rVV10 points of a first look at a cluster (first steps chosen on PET-MAD-S v1.6.0, corrected to them), in the DFT code, 2 runs (82 atoms): 22 to 31 s each on one H100.", "r²SCAN+rVV10 points of a first look at a cluster (first steps chosen on PET-OMat-S v1.0.0, corrected to them), in the DFT code, 2 runs (82 atoms): 21 s each on one H100.", "PBEsol points that relax a cluster, with the search for lower states, in the DFT code (82 atoms): 477 s on 16 vCPUs (Intel Xeon).", "rev-vdW-DF2 points that relax a cluster, with the search for lower states, in the DFT code (82 atoms): 223 s on 16 vCPUs (Intel Xeon).", "HSE06+D3(BJ) single point of a cluster on its slab, with the search for lower states, in the DFT code, 2 runs (81 to 82 atoms): 1,364 to 2,552 s each on 32 vCPUs (AMD EPYC, AMD EPYC 9755).", "r²SCAN+rVV10 single points of a cluster lifted off its slab, with the search for lower states, in the DFT code (2 atoms): 817 s on 8 vCPUs (AMD EPYC 9755).", "r²SCAN+rVV10 points that relax a cluster, with the search for lower states, in the DFT code, 3 runs (81 to 82 atoms): 19 to 23 s each on one H100.", "PBEsol points that relax a cluster, with the search for lower states, in the DFT code, 2 runs (81 to 82 atoms): 17 to 21 s each on one H100.", "rev-vdW-DF2 points that relax a cluster, with the search for lower states, in the DFT code, 2 runs (81 to 82 atoms): 20 to 36 s each on one H100.", "HSE06+D3(BJ) single point of a cluster on its slab, with the search for lower states, in the DFT code, 2 runs (81 to 82 atoms): 51 to 53 s each on one H100.", "r²SCAN+rVV10 single points of a cluster lifted off its slab, with the search for lower states, in the DFT code (2 atoms): 19 s on one H100.", "r²SCAN+rVV10 relaxation of a clean slab (80 atoms): 316 s on 16 vCPUs (AMD EPYC 9755).", "test of whether clusters break a slab's bonds, on the learned potential PET-MAD-S v1.6.0 (84 atoms): 186 s on 4 vCPUs (Intel Xeon).", "test of whether clusters break a slab's bonds, on the learned potential PET-OMat-S v1.0.0 (84 atoms): 138 s on 4 vCPUs (Intel Xeon).", "drawing of a cluster's random starts, 5 runs (81 to 83 atoms): 3 s each on 4 vCPUs (AMD EPYC).", "r²SCAN+rVV10 points that relax a cluster (first steps chosen on PET-MAD-S v1.6.0, corrected to them), in the DFT code (81 atoms): 228 s on 8 vCPUs (AMD EPYC 9755).", "r²SCAN+rVV10 points that relax a cluster (first steps chosen on PET-OMat-S v1.0.0, corrected to them), in the DFT code (81 atoms): 355 s on 8 vCPUs (AMD EPYC 9755).", "r²SCAN+rVV10 points that relax a cluster, with the search for lower states (first steps chosen on PET-MAD-S v1.6.0, corrected to them), in the DFT code (81 atoms): 426 s on 16 vCPUs (AMD EPYC).", "PBEsol relaxation of a clean slab, 2 runs (80 atoms): 43 to 98 s each on 16 vCPUs (AMD EPYC, AMD EPYC 9755).", "PBEsol points that relax a cluster, with the search for lower states (first steps chosen on PET-MAD-S v1.6.0, corrected to them), in the DFT code (81 atoms): 228 s on 16 vCPUs (Intel Xeon).", "rev-vdW-DF2 relaxation of a clean slab, 2 runs (80 atoms): 25 to 334 s each on 16 vCPUs (AMD EPYC, Intel Xeon).", "rev-vdW-DF2 points that relax a cluster, with the search for lower states (first steps chosen on PET-MAD-S v1.6.0, corrected to them), in the DFT code (81 atoms): 313 s on 16 vCPUs (Intel Xeon).", "r²SCAN+rVV10 single point of a clean slab, with the search for lower states, in the DFT code (80 atoms): 222 s on 16 vCPUs (Intel Xeon 6975P-C).", "r²SCAN+rVV10 states of a free atom in the DFT code (1 atoms): 51 s on 8 vCPUs (AMD EPYC).", "r²SCAN+rVV10 relaxation of a bulk metal in the DFT code (1 atoms): 11 s on 8 vCPUs (AMD EPYC).", "r²SCAN+rVV10 single point of a clean slab, for its band edges, in the DFT code (80 atoms): 12 s on 32 vCPUs (Intel Xeon).", "PBEsol single point of a clean slab, with the search for lower states, in the DFT code (80 atoms): 71 s on 16 vCPUs (AMD EPYC 9R45).", "PBEsol states of a free atom in the DFT code (1 atoms): 18 s on 8 vCPUs (AMD EPYC).", "PBEsol relaxation of a bulk metal in the DFT code (1 atoms): 8 s on 8 vCPUs (AMD EPYC).", "rev-vdW-DF2 single point of a clean slab, with the search for lower states, in the DFT code (80 atoms): 356 s on 16 vCPUs (Intel Xeon).", "rev-vdW-DF2 states of a free atom in the DFT code (1 atoms): 38 s on 8 vCPUs (AMD EPYC).", "rev-vdW-DF2 relaxation of a bulk metal in the DFT code (1 atoms): 8 s on 8 vCPUs (AMD EPYC).", "HSE06+D3(BJ) single point of a clean slab, with the search for lower states, in the DFT code (80 atoms): 2,283 s on 32 vCPUs (AMD EPYC 9755).", "HSE06+D3(BJ) states of a free atom in the DFT code (1 atoms): 57 s on 8 vCPUs (AMD EPYC).", "HSE06+D3(BJ) single point of a clean slab, for its band edges, in the DFT code (80 atoms): 117 s on 32 vCPUs (AMD EPYC 9755)."]}